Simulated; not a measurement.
{"series": "Guests in TaSi₂, between the sites", "what_changes": "the guest", "about": "These values are gathered from the members' own records, and the series may have further members that aren't given here. A pair of members is compared in the methods that have both. The methods disagree on it if two put it in opposite orders, each by more than any stated margin, and it's otherwise too close to tell if one is within that margin. Signs are counted likewise. A percentage is null where the mean size is within the margin. Agreement between methods doesn't show that they're right.", "quantities": [{"quantity": "the solution energy from the guest's element, in eV", "methods_and_checks": ["Calculated in the DFT code at 0 K, at r²SCAN's structures, which began from a learned potential's search. The other methods are single points. These solution energies haven't been checked against measurements."], "members": [{"member": "Li", "r²SCAN": 2.72, "PBEsol": 2.67, "RPBE": 2.67, "optB86b-vdW": 2.59}, {"member": "Be", "r²SCAN": 1.76, "PBEsol": 1.78, "RPBE": 1.72, "optB86b-vdW": 1.69}, {"member": "Na", "note": "In its lowest form the guest has taken a host atom's site, and pushed that atom out.", "r²SCAN": 6.74, "PBEsol": 6.91, "RPBE": 6.73, "optB86b-vdW": 6.51}, {"member": "Mg", "note": "In its lowest form the guest has taken a host atom's site, and pushed that atom out.", "r²SCAN": 5.23, "PBEsol": 5.34, "RPBE": 5.11, "optB86b-vdW": 5.03}, {"member": "Ti", "r²SCAN": 4.57, "PBEsol": 4.58, "RPBE": 4.45, "optB86b-vdW": 4.37}, {"member": "V", "r²SCAN": 3.68, "PBEsol": 3.71, "RPBE": 3.47, "optB86b-vdW": 3.46}, {"member": "Cr", "r²SCAN": 3.23, "PBEsol": 2.98, "RPBE": 2.8, "optB86b-vdW": 2.79}, {"member": "Mn", "r²SCAN": 2.38, "PBEsol": 1.97, "RPBE": 1.91, "optB86b-vdW": 1.84}, {"member": "Fe", "r²SCAN": 1.99, "PBEsol": 1.43, "RPBE": 1.5, "optB86b-vdW": 1.39}, {"member": "Co", "r²SCAN": 1.3, "PBEsol": 1.05, "RPBE": 1.1, "optB86b-vdW": 1.02}, {"member": "Ni", "r²SCAN": 1.08, "PBEsol": 1.1, "RPBE": 1.12, "optB86b-vdW": 1.03}, {"member": "Cu", "r²SCAN": 2.54, "PBEsol": 2.56, "RPBE": 2.6, "optB86b-vdW": 2.51}, {"member": "Zn", "r²SCAN": 3.93, "PBEsol": 3.94, "RPBE": 4.0, "optB86b-vdW": 3.86}, {"member": "Ga", "note": "In its lowest form the guest has taken a host atom's site, and pushed that atom out.", "r²SCAN": 4.37, "PBEsol": 4.39, "RPBE": 4.35, "optB86b-vdW": 4.27}, {"member": "Ge", "note": "In its lowest form the guest has taken a host atom's site, and pushed that atom out.", "r²SCAN": 4.73, "PBEsol": 4.57, "RPBE": 4.6, "optB86b-vdW": 4.5}, {"member": "Nb", "r²SCAN": 5.35, "PBEsol": 5.39, "RPBE": 5.14, "optB86b-vdW": 5.19}, {"member": "Mo", "r²SCAN": 5.14, "PBEsol": 5.1, "RPBE": 4.7, "optB86b-vdW": 4.8}, {"member": "Ru", "r²SCAN": 2.75, "PBEsol": 2.85, "RPBE": 2.54, "optB86b-vdW": 2.65}, {"member": "Rh", "r²SCAN": 2.23, "PBEsol": 2.29, "RPBE": 2.08, "optB86b-vdW": 2.15}, {"member": "Pd", "r²SCAN": 3.09, "PBEsol": 3.03, "RPBE": 2.94, "optB86b-vdW": 2.91}, {"member": "Ag", "r²SCAN": 5.64, "PBEsol": 5.4, "RPBE": 5.43, "optB86b-vdW": 5.3}, {"member": "Cd", "note": "In its lowest form the guest has taken a host atom's site, and pushed that atom out.", "r²SCAN": 6.23, "PBEsol": 6.13, "RPBE": 6.1, "optB86b-vdW": 5.94}, {"member": "In", "note": "In its lowest form the guest has taken a host atom's site, and pushed that atom out.", "r²SCAN": 5.75, "PBEsol": 5.77, "RPBE": 5.76, "optB86b-vdW": 5.62}, {"member": "Sn", "note": "In its lowest form the guest has taken a host atom's site, and pushed that atom out.", "r²SCAN": 5.63, "PBEsol": 5.58, "RPBE": 5.54, "optB86b-vdW": 5.46}, {"member": "Sb", "note": "In its lowest form the guest has taken a host atom's site, and pushed that atom out.", "r²SCAN": 5.88, "PBEsol": 5.69, "RPBE": 5.72, "optB86b-vdW": 5.63}, {"member": "W", "r²SCAN": 5.73, "PBEsol": 5.71, "RPBE": 5.31, "optB86b-vdW": 5.37}, {"member": "Re", "r²SCAN": 4.28, "PBEsol": 4.39, "RPBE": 3.98, "optB86b-vdW": 4.09}, {"member": "Os", "r²SCAN": 3.43, "PBEsol": 3.58, "RPBE": 3.19, "optB86b-vdW": 3.31}, {"member": "Ir", "r²SCAN": 2.59, "PBEsol": 2.74, "RPBE": 2.41, "optB86b-vdW": 2.53}, {"member": "Pt", "r²SCAN": 2.65, "PBEsol": 2.78, "RPBE": 2.53, "optB86b-vdW": 2.59}, {"member": "Au", "r²SCAN": 4.72, "PBEsol": 4.64, "RPBE": 4.55, "optB86b-vdW": 4.52}], "agreement": {"margin": 0.05, "PBEsol against r²SCAN": {"on_each_member's_sign": {"agree": 31, "disagree": 0}, "on_each_pair's_order": {"agree": 447, "disagree": 5, "too_close_to_tell": 13}, "mean_difference": -0.0416, "mean_absolute_difference_as_percent_of_the_mean_size": 3.0, "mean_absolute_difference_in_changes_between_members_as_percent_of_their_mean_size": 9.6}, "RPBE against r²SCAN": {"on_each_member's_sign": {"agree": 31, "disagree": 0}, "on_each_pair's_order": {"agree": 448, "disagree": 7, "too_close_to_tell": 10}, "mean_difference": -0.171, "mean_absolute_difference_as_percent_of_the_mean_size": 4.7, "mean_absolute_difference_in_changes_between_members_as_percent_of_their_mean_size": 9.4}, "optB86b-vdW against r²SCAN": {"on_each_member's_sign": {"agree": 31, "disagree": 0}, "on_each_pair's_order": {"agree": 453, "disagree": 4, "too_close_to_tell": 8}, "mean_difference": -0.207, "mean_absolute_difference_as_percent_of_the_mean_size": 5.3, "mean_absolute_difference_in_changes_between_members_as_percent_of_their_mean_size": 8.3}}}, {"quantity": "the migration barrier as an interstitial, along the easiest direction, in eV", "methods_and_checks": ["Calculated in the DFT code at 0 K, at r²SCAN's structures, which began from a learned potential's search. The other methods are single points. Interstitials' barriers in compounds haven't been checked against measurements."], "members": [{"member": "Li", "r²SCAN": 1.31, "PBEsol": 1.36, "RPBE": 1.21, "optB86b-vdW": 1.26}, {"member": "Be", "r²SCAN": 1.77, "PBEsol": 1.75, "RPBE": 1.64, "optB86b-vdW": 1.71}, {"member": "Na", "note": "In its lowest form the guest has taken a host atom's site, and pushed that atom out.", "r²SCAN": 0.78, "PBEsol": 0.73, "RPBE": 0.66, "optB86b-vdW": 0.72}, {"member": "Mg", "note": "In its lowest form the guest has taken a host atom's site, and pushed that atom out.", "r²SCAN": 1.11, "PBEsol": 1.0, "RPBE": 0.99, "optB86b-vdW": 1.03}, {"member": "Ti", "r²SCAN": 0.61, "PBEsol": 0.53, "RPBE": 0.51, "optB86b-vdW": 0.54}, {"member": "V", "r²SCAN": 1.48, "PBEsol": 1.45, "RPBE": 1.46, "optB86b-vdW": 1.51}, {"member": "Cr", "note": "Its own record lists a doubt.", "r²SCAN": 1.9, "PBEsol": 1.85, "RPBE": 1.81, "optB86b-vdW": 1.83}, {"member": "Mn", "r²SCAN": 2.17, "PBEsol": 2.3, "RPBE": 2.24, "optB86b-vdW": 2.28}, {"member": "Fe", "r²SCAN": 2.47, "PBEsol": 2.7, "RPBE": 2.54, "optB86b-vdW": 2.62}, {"member": "Co", "r²SCAN": 2.73, "PBEsol": 2.69, "RPBE": 2.55, "optB86b-vdW": 2.62}, {"member": "Ni", "r²SCAN": 2.4, "PBEsol": 2.31, "RPBE": 2.17, "optB86b-vdW": 2.27}, {"member": "Cu", "r²SCAN": 1.64, "PBEsol": 1.58, "RPBE": 1.44, "optB86b-vdW": 1.54}, {"member": "Zn", "r²SCAN": 0.85, "PBEsol": 0.8, "RPBE": 0.69, "optB86b-vdW": 0.77}, {"member": "Ga", "note": "In its lowest form the guest has taken a host atom's site, and pushed that atom out.", "r²SCAN": 0.69, "PBEsol": 0.57, "RPBE": 0.61, "optB86b-vdW": 0.62}, {"member": "Ge", "note": "In its lowest form the guest has taken a host atom's site, and pushed that atom out.", "r²SCAN": 0.9, "PBEsol": 0.79, "RPBE": 0.81, "optB86b-vdW": 0.83}, {"member": "Nb", "r²SCAN": 1.09, "PBEsol": 0.96, "RPBE": 0.91, "optB86b-vdW": 0.94}, {"member": "Mo", "r²SCAN": 1.11, "PBEsol": 1.1, "RPBE": 1.14, "optB86b-vdW": 1.16}, {"member": "Ru", "r²SCAN": 2.1, "PBEsol": 2.0, "RPBE": 2.02, "optB86b-vdW": 2.04}, {"member": "Rh", "r²SCAN": 1.92, "PBEsol": 1.86, "RPBE": 1.82, "optB86b-vdW": 1.85}, {"member": "Pd", "r²SCAN": 1.48, "PBEsol": 1.41, "RPBE": 1.35, "optB86b-vdW": 1.41}, {"member": "Ag", "r²SCAN": 0.83, "PBEsol": 0.83, "RPBE": 0.7, "optB86b-vdW": 0.79}, {"member": "Cd", "note": "In its lowest form the guest has taken a host atom's site, and pushed that atom out.", "r²SCAN": 1.28, "PBEsol": 1.15, "RPBE": 1.16, "optB86b-vdW": 1.17}, {"member": "In", "note": "In its lowest form the guest has taken a host atom's site, and pushed that atom out.", "r²SCAN": 2.09, "PBEsol": 1.95, "RPBE": 1.93, "optB86b-vdW": 1.93}, {"member": "Sn", "note": "In its lowest form the guest has taken a host atom's site, and pushed that atom out.", "r²SCAN": 2.37, "PBEsol": 2.26, "RPBE": 2.19, "optB86b-vdW": 2.22}, {"member": "Sb", "note": "In its lowest form the guest has taken a host atom's site, and pushed that atom out.", "r²SCAN": 2.53, "PBEsol": 2.43, "RPBE": 2.32, "optB86b-vdW": 2.38}, {"member": "W", "r²SCAN": 1.15, "PBEsol": 1.1, "RPBE": 1.16, "optB86b-vdW": 1.19}, {"member": "Re", "r²SCAN": 1.75, "PBEsol": 1.65, "RPBE": 1.64, "optB86b-vdW": 1.65}, {"member": "Os", "r²SCAN": 2.14, "PBEsol": 2.01, "RPBE": 2.08, "optB86b-vdW": 2.08}, {"member": "Ir", "r²SCAN": 2.05, "PBEsol": 1.93, "RPBE": 1.94, "optB86b-vdW": 1.95}, {"member": "Pt", "r²SCAN": 1.84, "PBEsol": 1.67, "RPBE": 1.67, "optB86b-vdW": 1.7}, {"member": "Au", "r²SCAN": 1.23, "PBEsol": 1.1, "RPBE": 1.06, "optB86b-vdW": 1.1}], "agreement": {"margin": 0.05, "PBEsol against r²SCAN": {"on_each_member's_sign": {"agree": 31, "disagree": 0}, "on_each_pair's_order": {"agree": 432, "disagree": 2, "too_close_to_tell": 31}, "mean_difference": -0.0629, "mean_absolute_difference_as_percent_of_the_mean_size": 5.6, "mean_absolute_difference_in_changes_between_members_as_percent_of_their_mean_size": 11.5}, "RPBE against r²SCAN": {"on_each_member's_sign": {"agree": 31, "disagree": 0}, "on_each_pair's_order": {"agree": 431, "disagree": 4, "too_close_to_tell": 30}, "mean_difference": -0.108, "mean_absolute_difference_as_percent_of_the_mean_size": 7.5, "mean_absolute_difference_in_changes_between_members_as_percent_of_their_mean_size": 11.7}, "optB86b-vdW against r²SCAN": {"on_each_member's_sign": {"agree": 31, "disagree": 0}, "on_each_pair's_order": {"agree": 432, "disagree": 4, "too_close_to_tell": 29}, "mean_difference": -0.0665, "mean_absolute_difference_as_percent_of_the_mean_size": 5.7, "mean_absolute_difference_in_changes_between_members_as_percent_of_their_mean_size": 10.9}}}]}